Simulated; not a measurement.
{"title": "Diffusion of Os through Nb₂N, as an interstitial", "series": ["Guests in Nb₂N, between the sites", "Os in conducting nitrides, between the sites"], "method": "Plane-wave PAW DFT in our DFT code, in a neutral periodic cell of the ideal crystal, of fixed size, at 0 K, with no zero-point energy or spin–orbit coupling. The learned potential PET-OMat-S 1.0 proposed starting structures, and gives none of the values. r²SCAN relaxed them with quicker settings: a 2×2×2 k-mesh, a smearing of 0.2 eV, coarser grids, larger cores for a host's late metals, and plane waves that fade out around 390 eV. r²SCAN's energies are single points at those structures, on a 6×6×6 mesh (interpolated from a coarser one) with that cutoff at 570 eV and a search for lower electronic and magnetic states, and are extrapolated from a smearing of 0.1 eV to none. PBEsol, RPBE and optB86b-vdW gave single points on the coarse mesh, with spin only where r²SCAN has moments and with those structures stretched to each one's own lattice, and take r²SCAN's correction for the mesh.", "search": "The potential found 21 forms and tried 93 paths between them. r²SCAN then made 29 relaxations, screened the saddles that could matter by single points, and made 19 climbing-image elastic bands, from bent starts. No saddle's vibrations were calculated. The search lets the guest push out a host atom that stays near, but adds no other defect to the ideal crystal. This is diffusion through the perfect lattice, while in a real film grain boundaries are often much faster.", "definitions": "The migration barrier is the highest saddle of the lowest path found on which the guest can travel without end, over the defect's lowest form. The highest saddle over the guest's own element is the solution energy plus the barrier. The guest comes from hexagonal close-packed Os. A relaxation volume is by how much the defect would swell the crystal at a fixed shape (which the bulk modulus also assumes), and directions are on the conventional cell's three axes.", "known_errors": "Interstitials' barriers in compounds haven't been checked against measurements. In tests, a final mesh 1.6 times as dense moved 9 barriers by 0.01 eV on average (0.4% of their size, and 0.03 eV at most), and 21 vacancies' formation energies by 0.03 eV on average (1.4% of their size, and 0.13 eV at most). Cells of twice the size moved 14 barriers by 0.09 eV on average (3.0% of their size, and 0.39 eV at most), and 12 vacancies' formation energies by 0.07 eV on average (2.3% of their size, and 0.29 eV at most). VASP in our DFT code's place moved 7 barriers by 0.01 eV on average (0.3% of their size, and 0.02 eV at most), and 4 vacancies' formation energies by 0.01 eV on average (0.3% of their size, and 0.02 eV at most). The search can miss a lower path or form. Of 53 routes that a test searched again, twice as hard and with other potentials, 4 ended with a saddle or a resting form over 0.1 eV lower, and 2 with one that much higher, by up to 23% of the barrier. ", "host": {"name": "Nb₂N", "structure": "ε-Fe₂N type, a hexagonal metal with half its octahedral holes filled", "space_group": "P-31m (162)", "r²SCAN lattice constants, Å": [5.304, 5.304, 4.977], "r²SCAN bulk modulus, GPa": 270, "supercell": "108 sites, at least 11.72 Å from their images", "formation energy, eV per atom": {"r²SCAN": -1.05, "PBEsol": -1.07, "RPBE": -0.81, "optB86b-vdW": -1.05}, "r²SCAN mean Bader charges, e": {"Nb": 0.89, "N": -1.78}, "r²SCAN chemical potentials, in eV from the pure elements'": {"Nb-rich": {"Nb": 0.0, "N": -3.15}, "N-rich": {"Nb": -1.58, "N": 0.0}}}, "values": {"migration barrier, eV": {"r²SCAN": 2.26, "PBEsol": 2.08, "RPBE": 2.11, "optB86b-vdW": 2.03}, "solution energy, eV": {"r²SCAN": 5.13, "PBEsol": 5.46, "RPBE": 5.1, "optB86b-vdW": 5.19}, "highest saddle over the guest's own element, eV": {"r²SCAN": 7.4, "PBEsol": 7.53, "RPBE": 7.21, "optB86b-vdW": 7.22}, "directions": "That barrier is for travel within the (0 0 1) plane or any equivalent.", "migration barrier in all three dimensions, eV": {"r²SCAN": 2.99, "PBEsol": 3.04, "RPBE": 2.78, "optB86b-vdW": 2.98}, "agreement": "r²SCAN, PBEsol, RPBE and optB86b-vdW put the migration barrier from 2.03 to 2.26 eV, a spread of 10% of r²SCAN's value."}, "rates": {"about": "Each is log₁₀ of a rate in s⁻¹, as ν exp(−E/kT) with that functional's energy. ν is 2 THz, the frequency in a sine-shaped well of the limiting hop's r²SCAN height, length and mass. That leaves out the entropy and the number of equivalent hops, which can add two or more decades, and an error of 0.1 eV is 0.75 decades at 400 °C.", "one interstitial's passages over the highest saddle": {"100 °C": {"r²SCAN": -18.3, "PBEsol": -15.8, "RPBE": -16.2, "optB86b-vdW": -15.1}, "400 °C": {"r²SCAN": -4.7, "PBEsol": -3.3, "RPBE": -3.5, "optB86b-vdW": -2.9}, "800 °C": {"r²SCAN": 1.7, "PBEsol": 2.5, "RPBE": 2.4, "optB86b-vdW": 2.8}}}, "the lowest form, in r²SCAN": {"form": "The guest lies off the sites, 1.21 Å from the nearest. Empty or shared sites: N (1.2 Å from the guest), Nb (1.6 Å from the guest). An atom of Nb (2.3 Å from the guest) lies off the sites, 2.09 Å from an atom of N. An atom of N (3.6 Å from the guest) lies off the sites, 2.14 Å from an atom of Nb.", "guest's nearest atoms' distances, Å": {"Nb": [2.29, 2.31, 2.4, 2.84, 2.92, 2.92]}, "guest's Bader charge, e": -1.79, "guest's Bader volume, Å³": 21.7, "guest's moment, μB": 0.0, "relaxation volume, Å³": 19.8, "atoms around the guest (x y z from it, Å)": "Nb 2.24 0.41 -0.29; Nb -1.50 -1.76 0.09; Nb -1.49 1.88 -0.22; Nb 0.68 -1.43 2.36; Nb 0.71 1.62 2.32; Nb 0.69 -1.39 -2.47; Nb -1.97 0.12 2.33; Nb 0.68 1.64 -2.50; Nb -1.94 0.10 -2.48; N 2.56 -1.44 -1.34; N -0.20 -3.04 1.22; Nb 1.57 -2.90 -0.06; N 2.58 1.76 1.26; N -0.20 3.21 -1.29"}, "the highest saddle, in r²SCAN": {"on a hop in which": "the guest moves 1.98 Å", "guest's nearest atoms' distances, Å": {"Nb": [2.23, 2.23, 2.58, 2.58, 2.78, 2.78], "N": [2.8, 2.81]}, "guest's Bader charge, e": -1.29, "guest's Bader volume, Å³": 18.8, "guest's moment, μB": 0.0, "relaxation volume, Å³": 18.1, "atoms around the guest (x y z from it, Å)": "Nb 1.37 0.34 -1.73; Nb -1.37 0.34 1.73; Nb 1.86 -1.25 1.28; Nb -1.86 -1.25 -1.28; Nb 1.77 1.74 1.24; Nb -1.77 1.74 -1.24; N 2.79 0.29 -0.02; N -2.79 0.29 0.02; N -0.02 -1.26 2.62; N 0.01 -1.26 -2.62; Nb 0.87 -2.68 -1.26; Nb -0.87 -2.68 1.26; N -0.03 1.83 2.58; N 0.03 1.83 -2.59"}, "path": {"about": "Energies here are r²SCAN's with the quicker settings, over form A, which is the lowest with the final ones. These hops can be repeated without end, and each round advances the guest by 2.65 Å along [1 0 0] on average.", "forms": {"A": {"energy, eV": 0.0, "form": "The guest lies off the sites, 1.21 Å from the nearest. Empty or shared sites: N (1.2 Å from the guest), Nb (1.6 Å from the guest). An atom of Nb (2.3 Å from the guest) lies off the sites, 2.09 Å from an atom of N. An atom of N (3.6 Å from the guest) lies off the sites, 2.14 Å from an atom of Nb."}, "B": {"energy, eV": 1.64, "form": "The guest lies off the sites, 1.46 Å from the nearest. Empty or shared site: Nb (1.5 Å from the guest). An atom of Nb (2.3 Å from the guest) lies off the sites, 2.08 Å from an atom of N."}}, "hops": [{"from": "B", "to": "B", "in which": "the guest moves 1.98 Å", "top, eV": 2.27}, {"from": "B", "to": "B", "in which": "the guest moves 1.05 Å", "top, eV": 1.92}]}, "run_times": ["r²SCAN relaxation of the perfect supercell, in our DFT code (108 atoms): 61 s on 16 vCPUs (AMD EPYC).", "r²SCAN single points at the full cutoff, on the fine mesh with a search for lower electronic states, and on the coarse mesh, in our DFT code, 7 runs (108 to 109 atoms): 33 to 48 s each on one H100.", "single points in PBEsol, RPBE, optB86b-vdW, in our DFT code, 2 runs (108 to 109 atoms): 14 to 37 s each on one H100.", "relaxations of a reference crystal or molecule in each functional, in our DFT code, 8 runs (1 to 9 atoms): 7 to 118 s each on 8 vCPUs (AMD EPYC).", "a search for forms and paths with the learned potential PET-OMat-S 1.0, which only proposes structures (109 atoms): 1,388 s on 8 vCPUs (AMD EPYC).", "a stretch of the search for the lowest path, which is many r²SCAN relaxations and elastic bands, in our DFT code (109 atoms): 510 s on one H100."]}